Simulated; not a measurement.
{"material": "Fm-3m CaF₂(111) on Fm-3m Mg₂Si(111)", "family": "junctions of semiconductors and insulators", "design": {"substrate": "Mg2Si", "film": "CaF2", "fit": 1}, "method": "One abrupt interface between two stoichiometric slabs in vacuum, at 0 K, with the film strained to the substrate. Indices are on the axes of each space group's standard setting. Each crystal was relaxed beforehand in r²SCAN+rVV10 in VASP. The learned potential PET-MAD ranked its faces and endings, and with D3 chose the arrangement, and but for magnetic metals and some other magnets set the film's thinning and inner displacements and each slab's far face, which DFT holds as they are. r²SCAN+rVV10 in our DFT code (PAW, 480 eV, dipole correction) relaxed up to 6 Å on each side of the interface, and the same atoms of each slab alone, for up to three pairs of endings. The values are those of the pair with the highest work of separation less the cost of its two cuts, which is the potential's less what the bare slabs gain in DFT. Band edges are those of the unstrained bulk crystals in HSE06, plus any spin–orbit shift from r²SCAN in VASP, lined up by the atoms' potentials in each slab's middle, and followed to the interface along any field there.", "check_against_measurements": {"summary": "The valence offsets were compared with published measurements on 103 pairs, whatever face was measured, and the conduction offsets on 40, many of them derived from measured gaps. They were 0.91 and 0.93 eV off (root mean square). Half of the valence offsets were within 0.38 eV, but 19 missed by over 1 eV, and the worst by 3.9 eV. Sorted afterwards, those with a face that is said to be made neutral by a partly filled plane, or with a warning of a field, did no better than predicting no change, and those with a gap of over 6 eV were about 1.2 eV off. The work and the dipole are unchecked. About a fifth of the library was added after this comparison: most of its magnets, ordered alloys and semimetals, every crystal of over 24 atoms, and those with Pr, Nd or a noble gas.", "properties": {"valence offset": {"bar": "missed, with a mean error in a change of 0.92 eV, against a bar of 0.35 and 1.76 for predicting no change", "least_change_taken_as_resolved": "0.95 eV"}, "conduction offset": {"bar": "missed, with a mean error in a change of 0.70 eV, against a bar of 0.35 and 1.42 for predicting no change", "least_change_taken_as_resolved": "0.95 eV"}}}, "known_limit": "Our DFT code often warns that a k-mesh, which is shifted off Γ, lacks the crystal's symmetry. For 107 bulk crystals with that warning, the HSE06 gaps were within 0.1 eV of VASP's. Its effect on the slabs is untested.", "warnings": ["Nothing tests how far the two crystals would react in time, or whether this interface could be grown. Other faces, endings or oxygen contents can give very different values."], "substrate": {"formula": "Mg2Si", "space_group": "Fm-3m", "lattice_lengths_A": [6.322, 6.322, 6.322], "face": "(111)", "cells_in_the_ending": 1, "outer_planes_before_relaxing": "Mg, Si at 0.9 Å, Mg at 1.8 Å", "on_the_relaxed_bare_face": "each element's outermost atom lies at a depth of 0.0 Å for Mg and 0.7 Å for Si", "hse06_gap_eV": 0.54, "r2scan_rvv10_gap_without_spin_orbit_coupling_eV": 0.4, "spin_orbit_coupling_included": false, "bare_ionisation_energy_eV": 3.44, "bare_electron_affinity_eV": 2.9}, "film": {"formula": "CaF2", "space_group": "Fm-3m", "lattice_lengths_A": [5.427, 5.427, 5.427], "face": "(111)", "cells_in_the_ending": 1, "outer_planes_before_relaxing": "F, Ca at 0.8 Å, F at 1.6 Å", "on_the_relaxed_bare_face": "each element's outermost atom lies at a depth of 0.0 Å for F and 0.8 Å for Ca", "note": "The lattice lengths are the unstrained crystal's, and the bare levels the strained film's.", "hse06_gap_eV": 9.49, "r2scan_rvv10_gap_without_spin_orbit_coupling_eV": 7.94, "spin_orbit_coupling_included": false, "bare_ionisation_energy_eV": 9.63, "bare_electron_affinity_eV": 0.14}, "fit": "4 cells of CaF₂(111) on 3 of Mg₂Si(111), with [1-10] along [1-21], in 51.9 Å² and 135 atoms; the film is strained by +0.9% and +0.9% in the plane and −0.9% along its normal", "values": {"valence_offset_eV": -7.08, "conduction_offset_eV": 1.87, "work_of_separation_J_per_m2": 0.5, "shortest_distance_across_A": 2.04, "interface_dipole_eV": -0.88, "alignment": "straddling (type I), with the lower conduction edge in Mg₂Si and the higher valence edge in Mg₂Si"}, "standard_errors": {}, "definitions": {"valence_offset_eV": "The film's valence edge less the substrate's.", "conduction_offset_eV": "The film's conduction edge less the substrate's.", "work_of_separation_J_per_m2": "The energy to part the interface into two relaxed slabs, with the film still strained.", "shortest_distance_across_A": "The shortest distance between an atom of the substrate and one of the film.", "interface_dipole_eV": "How far joining raises the film's levels against the substrate's, from where a common vacuum level puts them."}, "search": ["the learned potential PET-MAD, with D3's dispersion, relaxed 32 placings, and has a work of separation of 0.95 J/m² for this one", "Mg₂Si ends, before relaxing and in one cell of its face, in Mg, Si at 0.9 Å, Mg at 1.8 Å", "CaF₂ ends, before relaxing and in one cell of its face, in F, Ca at 0.8 Å, F at 1.6 Å"], "other_endings": [], "bonding": "shortest distance across 2.04 Å (F–Mg, the film's atom first); contacts within 1.17 times their covalent radii and 0.7 Å of both atoms' shortest: F–Mg 5.8 per nm² at 2.04–2.08 Å", "structure": {"cell_A": [[0.0, 7.743, 0.0], [-6.705, -3.871, 0.0], [0.0, 0.0, 56.0]], "symbols": "Mg Si Mg Mg Si Mg Mg Si Mg Mg Si Mg Mg Si Mg Mg Si Mg Mg Si Mg Mg Si Mg Mg Si Mg Mg Si Mg Mg Si Mg Mg Si Mg Mg Si Mg Mg Si Mg Mg Si Mg Mg Si Mg Mg Si Mg Mg Si Mg Mg Si Mg Mg Si Mg Mg Si Mg F Ca F F Ca F F Ca F F Ca F F Ca F F Ca F F Ca F F Ca F F Ca F F Ca F F Ca F F Ca F F Ca F F Ca F F Ca F F Ca F F Ca F F Ca F F Ca F F Ca F F Ca F F Ca F F Ca F F Ca F", "substrate_atoms": 63, "positions_from_the_learned_potential_A": [[-4.47, 2.58, 6.6], [-4.47, 0.0, 7.28], [-2.23, 1.29, 8.27], [-4.47, 0.0, 10.05], [-2.23, 1.29, 10.98], [-4.47, 2.58, 11.88], [-2.24, 1.29, 13.7], [-4.47, 2.58, 14.61], [-4.47, -0.0, 15.53], [-4.47, 2.58, 17.35], [-4.47, -0.0, 18.26], [-2.24, 1.29, 19.18], [-4.47, -0.0, 21.0], [-2.24, 1.29, 21.91], [-4.47, 2.58, 22.83], [-2.24, 1.29, 24.65], [-4.47, 2.58, 25.51], [-4.46, 0.02, 26.5], [-4.47, 2.58, 28.29], [-4.45, 0.06, 29.21], [-2.1, 1.28, 30.04], [-6.71, -1.29, 6.6], [-6.71, -3.87, 7.28], [-4.47, -2.58, 8.27], [-6.7, 3.87, 10.05], [-4.47, -2.58, 10.98], [-0.0, 2.58, 11.88], [-4.47, -2.58, 13.7], [-6.71, -1.29, 14.61], [0.0, 0.0, 15.53], [-6.71, -1.29, 17.35], [0.0, 0.0, 18.26], [-4.47, -2.58, 19.18], [0.0, 0.0, 21.0], [-4.47, 5.16, 21.91], [-6.71, -1.29, 22.83], [-4.47, 5.16, 24.65], [-0.0, 2.58, 25.54], [-6.69, 3.85, 26.51], [-0.0, 2.58, 28.26], [-6.66, 3.82, 29.21], [-4.53, -2.46, 30.04], [-2.23, -1.29, 6.6], [-2.23, 3.87, 7.28], [-6.7, 1.29, 8.27], [-2.23, 3.87, 10.05], [-6.7, 1.29, 10.98], [-2.24, 6.45, 11.88], [-0.0, 5.16, 13.7], [-2.24, 6.45, 14.61], [-2.24, 3.87, 15.53], [-2.24, 6.45, 17.35], [-2.24, 3.87, 18.26], [-0.0, 5.16, 19.18], [-2.24, 3.87, 21.0], [0.0, 5.16, 21.91], [-2.24, 6.45, 22.83], [0.0, 5.16, 24.65], [-2.24, 6.45, 25.54], [-2.26, 3.87, 26.51], [-2.23, 6.45, 28.3], [-2.3, 3.86, 29.22], [-0.07, 5.04, 30.03], [-0.01, 2.58, 49.4], [-4.48, -1.29, 48.61], [-5.6, 0.65, 47.83], [-4.48, -1.29, 46.29], [-5.6, 0.64, 45.52], [-0.01, 2.58, 44.75], [-5.6, 0.64, 43.17], [-0.01, 2.58, 42.41], [-4.48, -1.29, 41.64], [-0.01, 2.58, 40.07], [-4.48, -1.29, 39.3], [-5.6, 0.64, 38.53], [-4.48, -1.29, 36.91], [-5.6, 0.62, 36.24], [-0.02, 2.58, 35.38], [-5.56, 0.53, 33.83], [-0.02, 2.58, 33.04], [-4.63, -1.82, 31.93], [-0.01, 6.45, 49.4], [-4.48, 2.58, 48.61], [-5.6, -3.23, 47.83], [-4.48, 2.58, 46.29], [-5.6, -3.23, 45.52], [-0.01, 6.45, 44.75], [-5.6, -3.23, 43.17], [-0.01, 6.45, 42.41], [-4.48, 2.58, 41.64], [-0.01, 6.45, 40.07], [-4.48, 2.58, 39.3], [-5.6, -3.23, 38.53], [-4.49, 2.58, 36.88], [-5.62, -3.22, 36.24], [-0.04, 6.41, 35.35], [-5.73, -3.21, 33.82], [-6.65, 2.6, 33.11], [-4.49, 2.58, 32.41], [-3.36, 0.65, 49.4], [-1.13, 0.64, 48.61], [-2.24, 2.58, 47.83], [-1.13, 0.64, 46.29], [-2.25, 2.58, 45.52], [-3.37, 0.64, 44.75], [-2.25, 2.58, 43.17], [-3.37, 0.64, 42.41], [-1.13, 0.64, 41.64], [-3.37, 0.64, 40.07], [-1.13, 0.64, 39.3], [-2.25, 2.58, 38.53], [-1.13, 0.63, 36.91], [-2.24, 2.58, 36.24], [-3.32, 0.64, 35.35], [-2.17, 2.68, 33.82], [-3.42, 0.7, 33.1], [-1.52, 1.03, 31.93], [-3.36, 4.52, 49.4], [-1.13, 4.51, 48.61], [-2.24, -1.29, 47.83], [-1.13, 4.51, 46.29], [-2.25, -1.29, 45.52], [-3.37, 4.51, 44.75], [-2.25, -1.29, 43.17], [-3.37, 4.51, 42.41], [-1.13, 4.52, 41.64], [-3.37, 4.51, 40.07], [-1.13, 4.51, 39.3], [-2.25, -1.29, 38.53], [-1.14, 4.52, 36.91], [-2.25, -1.29, 36.24], [-3.39, 4.55, 35.35], [-2.25, -1.3, 33.59], [-3.4, 4.44, 33.11], [-0.57, 4.66, 31.92]], "relaxed_positions_A": [[-4.47, 2.58, 6.6], [-4.47, 0.0, 7.28], [-2.23, 1.29, 8.27], [-4.47, 0.0, 10.05], [-2.23, 1.29, 10.98], [-4.47, 2.58, 11.88], [-2.24, 1.29, 13.7], [-4.47, 2.58, 14.61], [-4.47, 0.0, 15.53], [-4.47, 2.58, 17.35], [-4.47, 0.0, 18.26], [-2.24, 1.29, 19.18], [-4.47, 0.0, 21.0], [-2.24, 1.29, 21.91], [-4.47, 2.58, 22.83], [-2.24, 1.29, 24.65], [-4.47, 2.58, 25.54], [-4.46, 0.03, 26.5], [-4.46, 2.58, 28.3], [-4.44, 0.09, 29.28], [-2.09, 1.26, 30.03], [-6.71, -1.29, 6.6], [-6.71, -3.87, 7.28], [-4.47, -2.58, 8.27], [-6.7, 3.87, 10.05], [-4.47, -2.58, 10.98], [0.0, 2.58, 11.88], [-4.47, -2.58, 13.7], [-6.71, -1.29, 14.61], [0.0, 0.0, 15.53], [-6.71, -1.29, 17.35], [0.0, 0.0, 18.26], [-4.47, -2.58, 19.18], [0.0, 0.0, 21.0], [-4.47, 5.16, 21.91], [-6.71, -1.29, 22.83], [-4.47, 5.16, 24.65], [0.0, 2.58, 25.59], [-6.69, 3.85, 26.5], [0.0, 2.58, 28.29], [-6.64, 3.81, 29.29], [-4.51, -2.44, 30.02], [-2.23, -1.29, 6.6], [-2.23, 3.87, 7.28], [-6.7, 1.29, 8.27], [-2.23, 3.87, 10.05], [-6.7, 1.29, 10.98], [-2.24, 6.45, 11.88], [0.0, 5.16, 13.7], [-2.24, 6.45, 14.61], [-2.24, 3.87, 15.53], [-2.24, 6.45, 17.35], [-2.24, 3.87, 18.26], [0.0, 5.16, 19.18], [-2.24, 3.87, 21.0], [0.0, 5.16, 21.91], [-2.24, 6.45, 22.83], [0.0, 5.16, 24.65], [-2.23, 6.45, 25.58], [-2.26, 3.87, 26.5], [-2.23, 6.45, 28.32], [-2.31, 3.85, 29.3], [-0.08, 5.06, 30.02], [-0.02, 2.58, 49.22], [-4.49, -1.3, 48.42], [-5.6, 0.64, 47.65], [-4.49, -1.3, 46.1], [-5.61, 0.64, 45.33], [-0.02, 2.57, 44.56], [-5.61, 0.64, 42.99], [-0.02, 2.57, 42.22], [-4.49, -1.3, 41.46], [-0.02, 2.57, 39.88], [-4.49, -1.3, 39.12], [-5.61, 0.64, 38.35], [-4.46, -1.29, 36.78], [-5.61, 0.63, 36.02], [-0.03, 2.56, 35.36], [-5.58, 0.41, 33.75], [-0.03, 2.58, 32.85], [-4.54, -1.73, 31.95], [-0.02, 6.45, 49.22], [-4.49, 2.57, 48.42], [-5.6, -3.23, 47.65], [-4.49, 2.57, 46.1], [-5.61, -3.23, 45.33], [-0.02, 6.44, 44.56], [-5.61, -3.23, 42.99], [-0.02, 6.45, 42.22], [-4.49, 2.57, 41.46], [-0.02, 6.45, 39.88], [-4.49, 2.57, 39.12], [-5.61, -3.23, 38.35], [-4.5, 2.57, 36.78], [-5.62, -3.23, 36.02], [-0.03, 6.42, 35.18], [-5.77, -3.14, 33.72], [-6.74, 2.78, 32.88], [-4.51, 2.56, 32.56], [-3.37, 0.64, 49.22], [-1.14, 0.64, 48.42], [-2.25, 2.58, 47.65], [-1.14, 0.64, 46.1], [-2.26, 2.57, 45.33], [-3.37, 0.64, 44.56], [-2.26, 2.57, 42.99], [-3.37, 0.64, 42.22], [-1.14, 0.64, 41.46], [-3.37, 0.64, 39.88], [-1.14, 0.64, 39.12], [-2.26, 2.57, 38.35], [-1.15, 0.6, 36.79], [-2.25, 2.58, 36.02], [-3.34, 0.66, 35.19], [-2.09, 2.72, 33.73], [-3.55, 0.55, 32.88], [-1.5, 0.89, 31.98], [-3.37, 4.51, 49.22], [-1.14, 4.51, 48.42], [-2.25, -1.3, 47.65], [-1.14, 4.51, 46.1], [-2.26, -1.3, 45.33], [-3.37, 4.51, 44.56], [-2.26, -1.3, 42.99], [-3.37, 4.51, 42.22], [-1.14, 4.51, 41.46], [-3.37, 4.51, 39.88], [-1.14, 4.51, 39.12], [-2.26, -1.3, 38.35], [-1.16, 4.54, 36.78], [-2.26, -1.3, 36.0], [-3.41, 4.52, 35.22], [-2.27, -1.31, 33.58], [-3.29, 4.41, 32.92], [-0.65, 4.71, 31.94]], "largest_force_eV_per_A": 0.028}, "run_times": ["structure search with the learned potential PET-MAD and D3 (135 atoms): 208 s on 16 vCPUs (AMD EPYC).", "r²SCAN+rVV10 potentials and edges of a bulk crystal in our DFT code, 2 runs (3 atoms): 5 to 9 s each on 16 vCPUs (AMD EPYC, Intel Xeon).", "HSE06 band edges of a bulk crystal in our DFT code, 2 runs (3 atoms): 5 to 7 s each on 16 vCPUs (AMD EPYC, Intel Xeon).", "r²SCAN+rVV10 relaxation of a slab in our DFT code, 3 runs (63 to 135 atoms): 36 to 1,017 s each on 16 vCPUs (AMD EPYC, Intel Xeon).", "r²SCAN+rVV10 single point of a slab in our DFT code, 3 runs (63 to 135 atoms): 26 to 206 s each on 16 vCPUs (AMD EPYC)."]}